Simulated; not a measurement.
{"material": "F-43m CdS(110) on Fm-3m SnF₃(100)", "family": "junctions of semiconductors and insulators", "design": {"substrate": "SnF3", "film": "CdS F-43m", "fit": 1}, "method": "One abrupt interface between two stoichiometric slabs in vacuum, at 0 K, with the film strained to the substrate. Indices are on the axes of each space group's standard setting. Each crystal was relaxed beforehand in r²SCAN+rVV10 in VASP. The learned potential PET-MAD ranked its faces and endings, and with D3 chose the arrangement, and but for magnetic metals and some other magnets set the film's thinning and inner displacements and each slab's far face, which DFT holds as they are. r²SCAN+rVV10 in our DFT code (PAW, 480 eV, dipole correction) relaxed up to 6 Å on each side of the interface, and the same atoms of each slab alone, for up to three pairs of endings. The values are those of the pair with the highest work of separation less the cost of its two cuts, which is the potential's less what the bare slabs gain in DFT. Band edges are those of the unstrained bulk crystals in HSE06, plus any spin–orbit shift from r²SCAN in VASP, lined up by the atoms' potentials in each slab's middle, and followed to the interface along any field there.", "check_against_measurements": {"summary": "The valence offsets were compared with published measurements on 103 pairs, whatever face was measured, and the conduction offsets on 40, many of them derived from measured gaps. They were 0.91 and 0.93 eV off (root mean square). Half of the valence offsets were within 0.38 eV, but 19 missed by over 1 eV, and the worst by 3.9 eV. Sorted afterwards, those with a face that is said to be made neutral by a partly filled plane, or with a warning of a field, did no better than predicting no change, and those with a gap of over 6 eV were about 1.2 eV off. The work and the dipole are unchecked. About a fifth of the library was added after this comparison: most of its magnets, ordered alloys and semimetals, every crystal of over 24 atoms, and those with Pr, Nd or a noble gas.", "properties": {"valence offset": {"bar": "missed, with a mean error in a change of 0.92 eV, against a bar of 0.35 and 1.76 for predicting no change", "least_change_taken_as_resolved": "0.95 eV"}, "conduction offset": {"bar": "missed, with a mean error in a change of 0.70 eV, against a bar of 0.35 and 1.42 for predicting no change", "least_change_taken_as_resolved": "0.95 eV"}}}, "known_limit": "Our DFT code often warns that a k-mesh, which is shifted off Γ, lacks the crystal's symmetry. For 107 bulk crystals with that warning, the HSE06 gaps were within 0.1 eV of VASP's. Its effect on the slabs is untested.", "warnings": ["Nothing tests how far the two crystals would react in time, or whether this interface could be grown. Other faces, endings or oxygen contents can give very different values."], "substrate": {"formula": "SnF3", "space_group": "Fm-3m", "lattice_lengths_A": [8.683, 8.683, 8.683], "face": "(100)", "cells_in_the_ending": 1, "outer_planes_before_relaxing": "F, Sn₂F₄ at 2.0 Å", "on_the_relaxed_bare_face": "each element's outermost atom lies at a depth of 0.0 Å for F and 1.7 Å for Sn", "hse06_gap_eV": 3.97, "r2scan_rvv10_gap_without_spin_orbit_coupling_eV": 3.2, "spin_orbit_coupling_included": true, "bare_ionisation_energy_eV": 8.16, "bare_electron_affinity_eV": 4.19}, "film": {"formula": "CdS", "space_group": "F-43m", "lattice_lengths_A": [5.862, 5.862, 5.862], "face": "(110)", "cells_in_the_ending": 1, "outer_planes_before_relaxing": "CdS, CdS at 2.1 Å", "on_the_relaxed_bare_face": "each element's outermost atom lies at a depth of 0.0 Å for S and 0.7 Å for Cd", "note": "The lattice lengths are the unstrained crystal's, and the bare levels the strained film's.", "hse06_gap_eV": 2.11, "r2scan_rvv10_gap_without_spin_orbit_coupling_eV": 1.5, "spin_orbit_coupling_included": true, "bare_ionisation_energy_eV": 6.72, "bare_electron_affinity_eV": 4.61}, "fit": "3 cells of CdS(110) on 2 of SnF₃(100), with [001] along [011], in 75.4 Å² and 146 atoms; the film is strained by +4.7% and −1.3% in the plane and −2.4% along its normal", "values": {"valence_offset_eV": 1.14, "conduction_offset_eV": -0.72, "work_of_separation_J_per_m2": 0.49, "shortest_distance_across_A": 2.48, "interface_dipole_eV": -0.29, "alignment": "straddling (type I), with the lower conduction edge in CdS and the higher valence edge in CdS"}, "standard_errors": {}, "definitions": {"valence_offset_eV": "The film's valence edge less the substrate's.", "conduction_offset_eV": "The film's conduction edge less the substrate's.", "work_of_separation_J_per_m2": "The energy to part the interface into two relaxed slabs, with the film still strained.", "shortest_distance_across_A": "The shortest distance between an atom of the substrate and one of the film.", "interface_dipole_eV": "How far joining raises the film's levels against the substrate's, from where a common vacuum level puts them."}, "search": ["the learned potential PET-MAD, with D3's dispersion, relaxed 32 placings, and has a work of separation of 0.50 J/m² for this one", "SnF₃ ends, before relaxing and in one cell of its face, in F, Sn₂F₄ at 2.0 Å", "CdS ends, before relaxing and in one cell of its face, in CdS, CdS at 2.1 Å"], "other_endings": [], "bonding": "shortest distance across 2.48 Å (Cd–F, the film's atom first); contacts within 1.17 times their covalent radii and 0.7 Å of both atoms' shortest: S–Sn 1.3 per nm² at 2.64 Å", "structure": {"cell_A": [[6.14, 0.0, 0.0], [0.0, 12.279, 0.0], [0.0, 0.0, 56.0]], "symbols": "F Sn Sn F F F F F F Sn Sn F F F F F F Sn Sn F F F F F F Sn Sn F F F F F F Sn Sn F F F F F F Sn Sn F F F F F F Sn Sn F F F F F F Sn Sn F F F F F F Sn Sn F F F F F F Sn Sn F F F F F Cd S Cd S Cd S Cd S Cd S Cd S Cd S Cd S Cd S Cd S Cd S Cd S Cd S Cd S Cd S Cd S Cd S Cd S Cd S Cd S Cd S Cd S Cd S Cd S Cd S Cd S Cd S Cd S Cd S Cd S Cd S Cd S Cd S", "substrate_atoms": 80, "positions_from_the_learned_potential_A": [[6.09, 6.34, 7.07], [6.13, 11.93, 8.9], [3.08, 2.63, 8.75], [4.72, 1.02, 9.4], [1.42, 4.4, 8.69], [4.71, 4.39, 8.73], [1.4, 1.03, 9.36], [0.01, 11.43, 10.82], [3.07, 3.05, 10.9], [3.07, 3.07, 12.93], [6.14, 0.0, 12.93], [1.67, 4.47, 12.93], [4.47, 1.67, 12.93], [1.67, 1.67, 12.93], [4.47, 4.47, 12.93], [3.07, 3.07, 14.91], [6.14, 0.0, 15.28], [0.0, 0.0, 17.27], [3.07, 3.07, 17.27], [4.74, 1.4, 17.27], [1.4, 4.74, 17.27], [4.74, 4.74, 17.27], [1.4, 1.4, 17.27], [0.0, 0.0, 19.25], [3.07, 3.07, 19.63], [3.07, 3.07, 21.61], [0.0, 0.0, 21.61], [1.67, 4.47, 21.61], [4.47, 1.67, 21.61], [1.67, 1.67, 21.61], [4.47, 4.47, 21.61], [3.06, 3.07, 23.6], [0.03, 11.67, 23.98], [6.11, 0.1, 25.81], [3.1, 3.07, 25.85], [4.74, 1.44, 25.28], [1.4, 4.73, 25.33], [4.73, 4.69, 25.28], [1.4, 1.4, 25.34], [0.02, 0.72, 27.67], [6.09, 0.2, 7.07], [6.13, 5.79, 8.9], [3.08, 8.77, 8.75], [4.72, 7.16, 9.4], [1.42, 10.54, 8.69], [4.71, 10.53, 8.73], [1.4, 7.17, 9.36], [0.01, 5.29, 10.82], [3.07, 9.19, 10.9], [3.07, 9.21, 12.93], [6.14, 6.14, 12.93], [1.67, 10.61, 12.93], [4.47, 7.81, 12.93], [1.67, 7.81, 12.93], [4.47, 10.61, 12.93], [3.07, 9.21, 14.91], [6.14, 6.14, 15.28], [0.0, 6.14, 17.27], [3.07, 9.21, 17.27], [4.74, 7.54, 17.27], [1.4, 10.88, 17.27], [4.74, 10.88, 17.27], [1.4, 7.54, 17.27], [0.0, 6.14, 19.25], [3.07, 9.21, 19.63], [3.07, 9.21, 21.61], [0.0, 6.14, 21.61], [1.67, 10.61, 21.61], [4.47, 7.81, 21.61], [1.67, 7.81, 21.61], [4.47, 10.61, 21.61], [3.07, 9.22, 23.55], [0.03, 6.74, 23.99], [6.11, 6.02, 25.82], [3.21, 9.2, 26.12], [4.73, 7.39, 26.28], [1.33, 11.03, 26.44], [4.71, 11.02, 26.27], [1.33, 7.37, 26.45], [0.02, 5.39, 27.67], [1.89, 11.24, 48.27], [3.08, 1.01, 48.93], [4.56, 1.0, 46.91], [6.07, 11.24, 46.74], [1.49, 11.22, 44.71], [3.01, 0.99, 44.81], [4.52, 0.97, 42.76], [6.04, 11.21, 42.76], [1.45, 11.2, 40.73], [2.97, 0.97, 40.73], [4.52, 0.97, 38.71], [6.04, 11.21, 38.71], [1.45, 11.2, 36.69], [2.97, 0.97, 36.69], [4.52, 0.97, 34.66], [6.04, 11.21, 34.66], [1.48, 11.23, 32.67], [3.01, 0.98, 32.61], [4.54, 0.99, 30.51], [6.05, 11.24, 30.65], [1.64, 11.47, 28.86], [3.1, 1.14, 28.49], [1.89, 3.05, 48.27], [3.08, 5.1, 48.93], [4.56, 5.1, 46.91], [6.07, 3.05, 46.74], [1.49, 3.03, 44.71], [3.01, 5.08, 44.81], [4.52, 5.07, 42.76], [6.04, 3.02, 42.76], [1.45, 3.02, 40.73], [2.97, 5.07, 40.73], [4.52, 5.07, 38.71], [6.04, 3.02, 38.71], [1.45, 3.02, 36.69], [2.97, 5.07, 36.69], [4.52, 5.07, 34.66], [6.04, 3.02, 34.66], [1.53, 3.04, 32.74], [3.01, 5.09, 32.62], [4.55, 5.12, 30.52], [6.01, 3.05, 30.79], [1.73, 3.07, 29.21], [3.11, 5.0, 28.49], [1.89, 7.15, 48.27], [3.08, 9.19, 48.93], [4.56, 9.19, 46.91], [6.07, 7.14, 46.74], [1.49, 7.13, 44.71], [3.01, 9.17, 44.81], [4.52, 9.16, 42.76], [6.04, 7.11, 42.76], [1.45, 7.11, 40.73], [2.97, 9.16, 40.73], [4.52, 9.16, 38.71], [6.04, 7.11, 38.71], [1.45, 7.11, 36.69], [2.97, 9.16, 36.69], [4.52, 9.16, 34.66], [6.04, 7.11, 34.66], [1.48, 7.12, 32.67], [2.99, 9.18, 32.64], [4.57, 9.19, 30.62], [6.05, 7.15, 30.65], [1.64, 6.94, 28.86], [2.87, 9.21, 28.73]], "relaxed_positions_A": [[6.09, 6.34, 7.07], [6.13, 11.93, 8.9], [3.08, 2.63, 8.75], [4.72, 1.02, 9.4], [1.42, 4.4, 8.69], [4.71, 4.39, 8.73], [1.4, 1.03, 9.36], [0.01, 11.43, 10.82], [3.07, 3.05, 10.9], [3.07, 3.07, 12.93], [6.14, 0.0, 12.93], [1.67, 4.47, 12.93], [4.47, 1.67, 12.93], [1.67, 1.67, 12.93], [4.47, 4.47, 12.93], [3.07, 3.07, 14.91], [6.14, 0.0, 15.28], [0.0, 0.0, 17.27], [3.07, 3.07, 17.27], [4.74, 1.4, 17.27], [1.4, 4.74, 17.27], [4.74, 4.74, 17.27], [1.4, 1.4, 17.27], [0.0, 0.0, 19.25], [3.07, 3.07, 19.63], [3.07, 3.07, 21.61], [0.0, 0.0, 21.61], [1.67, 4.47, 21.61], [4.47, 1.67, 21.61], [1.67, 1.67, 21.61], [4.47, 4.47, 21.61], [3.07, 3.07, 23.61], [0.02, 11.69, 23.98], [6.11, 0.1, 25.81], [3.1, 3.06, 25.81], [4.72, 1.43, 25.3], [1.38, 4.71, 25.34], [4.72, 4.7, 25.3], [1.38, 1.41, 25.35], [0.01, 0.7, 27.67], [6.09, 0.2, 7.07], [6.13, 5.79, 8.9], [3.08, 8.77, 8.75], [4.72, 7.16, 9.4], [1.42, 10.54, 8.69], [4.71, 10.53, 8.73], [1.4, 7.17, 9.36], [0.01, 5.29, 10.82], [3.07, 9.19, 10.9], [3.07, 9.21, 12.93], [6.14, 6.14, 12.93], [1.67, 10.61, 12.93], [4.47, 7.81, 12.93], [1.67, 7.81, 12.93], [4.47, 10.61, 12.93], [3.07, 9.21, 14.91], [6.14, 6.14, 15.28], [0.0, 6.14, 17.27], [3.07, 9.21, 17.27], [4.74, 7.54, 17.27], [1.4, 10.88, 17.27], [4.74, 10.88, 17.27], [1.4, 7.54, 17.27], [0.0, 6.14, 19.25], [3.07, 9.21, 19.63], [3.07, 9.21, 21.61], [0.0, 6.14, 21.61], [1.67, 10.61, 21.61], [4.47, 7.81, 21.61], [1.67, 7.81, 21.61], [4.47, 10.61, 21.61], [3.08, 9.21, 23.55], [0.02, 6.72, 23.98], [6.11, 6.03, 25.82], [3.23, 9.2, 26.08], [4.72, 7.4, 26.27], [1.33, 11.03, 26.42], [4.72, 11.0, 26.26], [1.33, 7.37, 26.42], [0.01, 5.41, 27.67], [1.89, 11.26, 48.28], [3.08, 1.03, 48.94], [4.56, 1.02, 46.91], [6.07, 11.25, 46.75], [1.5, 11.24, 44.72], [3.02, 1.01, 44.81], [4.53, 0.99, 42.76], [6.04, 11.22, 42.76], [1.46, 11.22, 40.74], [2.97, 0.99, 40.74], [4.53, 0.99, 38.72], [6.04, 11.22, 38.72], [1.46, 11.22, 36.7], [2.97, 0.99, 36.69], [4.53, 0.99, 34.67], [6.04, 11.22, 34.67], [1.48, 11.24, 32.68], [3.01, 0.99, 32.62], [4.55, 0.99, 30.51], [6.05, 11.23, 30.66], [1.63, 11.45, 28.85], [3.09, 1.12, 28.49], [1.89, 3.07, 48.28], [3.08, 5.12, 48.94], [4.56, 5.11, 46.91], [6.07, 3.07, 46.75], [1.5, 3.05, 44.72], [3.02, 5.1, 44.81], [4.53, 5.08, 42.76], [6.04, 3.04, 42.76], [1.46, 3.04, 40.74], [2.97, 5.08, 40.74], [4.53, 5.08, 38.72], [6.04, 3.04, 38.72], [1.46, 3.04, 36.7], [2.97, 5.08, 36.69], [4.53, 5.08, 34.67], [6.04, 3.04, 34.67], [1.52, 3.04, 32.74], [3.01, 5.1, 32.62], [4.55, 5.12, 30.52], [6.01, 3.05, 30.78], [1.72, 3.06, 29.17], [3.1, 5.01, 28.49], [1.89, 7.17, 48.28], [3.08, 9.21, 48.94], [4.56, 9.21, 46.91], [6.07, 7.16, 46.75], [1.5, 7.15, 44.72], [3.02, 9.19, 44.81], [4.53, 9.18, 42.76], [6.04, 7.13, 42.76], [1.46, 7.13, 40.74], [2.97, 9.18, 40.74], [4.53, 9.18, 38.72], [6.04, 7.13, 38.72], [1.46, 7.13, 36.7], [2.97, 9.18, 36.69], [4.53, 9.18, 34.67], [6.04, 7.13, 34.67], [1.48, 7.13, 32.68], [2.99, 9.18, 32.64], [4.56, 9.19, 30.61], [6.05, 7.15, 30.66], [1.63, 6.95, 28.85], [2.87, 9.2, 28.7]], "largest_force_eV_per_A": 0.058}, "run_times": ["structure search with the learned potential PET-MAD and D3 (146 atoms): 374 s on 16 vCPUs (AMD EPYC).", "r²SCAN+rVV10 potentials and edges of a bulk crystal in our DFT code, 2 runs (2 to 8 atoms): 5 to 13 s each on 16 vCPUs (AMD EPYC, Intel Xeon).", "HSE06 band edges of a bulk crystal in our DFT code, 2 runs (2 to 8 atoms): 7 s each on 16 vCPUs (AMD EPYC, Intel Xeon).", "r²SCAN+rVV10 relaxation of a slab in our DFT code, 3 runs (66 to 146 atoms): 68 to 424 s each on 16 vCPUs (Intel Xeon).", "r²SCAN+rVV10 single point of a slab in our DFT code, 3 runs (66 to 146 atoms): 62 to 96 s each on 16 vCPUs (AMD EPYC, Intel Xeon)."]}